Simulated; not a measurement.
{"reaction": "MoOCl4 + N2H4 → Mo(NH2NH)(OH)Cl4", "what": "Addition in the gas: the H–NH2NH bond of N2H4 adds across Mo=O, with NH2NH going to Mo.", "about": "One reaction of two uncharged molecules in the gas. The first is a precursor for atomic layer or chemical vapour deposition, a fragment of one or the product of its earlier exchanges, and the other a co-reactant, etchant, by-product or radical that it may meet. Such reactions run where doses overlap, and are only analogues of those on a surface. The reaction was listed by rule, so the same pair may react faster in another way, and its molecules may never have been made. Each is taken as a monomer, though some, such as BH3 and many of Al's, dimerise. Formulas show which atoms are joined, and no multiple bonds.", "method": {"program": "PySCF 2.15.1, in Gaussian basis sets with density fitting. Elements beyond Kr have scalar-relativistic core potentials, and lighter ones no relativity.", "search": "The learned potential OrbMol-v2 searched each molecule's shapes, conformers and spins. It sought the path from random guesses with the bonds half made, and by drawing the free molecules together, and followed each saddle down on both sides. Isomers of one complex are taken to interconvert freely.", "structures": "The lowest few forms of each molecule and the lowest path's saddles were relaxed in ωB97X-D3(BJ), in def2-TZVP with def2-SVP on C and H. So were that path's intermediates, and the reactants' complex and the deepest one where the potential binds them by over 34 kJ/mol, in one whole spin. That functional also gave the harmonic vibrations (by finite differences), the dipoles, the Mayer bond orders and the Hirshfeld charges, whose free atoms are spherical, spin-restricted Hartree–Fock ones.", "energies": "Single points on those structures in def2-TZVPD, with no counterpoise correction. ωB97M-V is the main method, and each molecule has the spin that is lowest in it. Open shells are unrestricted, and so is a singlet saddle, pair's complex or molecule with a partly filled d shell, where ωB97X-D3(BJ) finds that lower. Those states were tested for stability only in that functional, from which the others start. The d⁰ molecules of Cr, Ru and Os were tested too, unless a doubt says otherwise, but are taken as open shells only where all four functionals prefer that by 8 kJ/mol or more, since exact exchange favours it. Other singlet molecules are restricted and untested. r²SCAN has no exact exchange, and usually puts barriers too low. Spin–orbit coupling is left out, but for the levels of free O, OH and halogen atoms, which are from separate first-order PBE0 runs in our DFT code.", "CCSD(T)": "On restricted Hartree–Fock orbitals with a frozen core, in def2-TZVPP, plus MP2's change on going to def2-QZVPP. It isn't extrapolated to a complete basis. Transition metals' outer s and p shells, and the d shells of Ga to Br and In to I, are correlated in these valence bases with no counterpoise correction, which overbinds their saddles and complexes (by up to 26 kJ/mol, or 39%, in a few tests in MP2).", "thermal_terms": "Ideal gases at 1 bar, of rigid rotors with unscaled harmonic vibrations, each in one conformer. The entropy of modes under about 100 cm⁻¹ is damped by Grimme's formula. All the methods share these terms.", "rates": "Transition-state theory from the free reactants over each saddle, with Eckart's tunnelling. That is in series with their meeting, as hard spheres 5 Å across, and with the products' parting, by detailed balance with such a meeting (or for a single product, with its falling apart at kT/h). They're forward rates, in the limit of high pressure, with any complex in a steady state. An error of 10 kJ/mol changes one eightfold at 300 °C. The shared entropies' error can be tenfold too, and isn't in the spread."}, "known_errors": ["Against measurements on small molecules, ωB97M-V missed three of our five marks. Its reaction enthalpies are off by 7 kJ/mol on average (8%) in 27 cases with no transition metal, which passed, and by 20 (24%) in 14 with one, which missed. Its 16 rates of abstraction are off threefold on average, which passed. Its 12 other rates are off twentyfold, and their changes between like cases by 106%, which missed. The worst are its only two of transition metals: Ti(NMe2)4 with NH3 is ten million times too slow, for no known reason, and Fe(CO)4 with H2, which changes spin, 20,000 times too fast. Its 20 activation energies are off by 7 kJ/mol (42%), which missed. In that order CCSD(T), which lacks that Ti case, is off by 6%, 16%, elevenfold, eightfold and 21%. Four more cases have no calculated rate. Nearly all the rates are of silanes and germanes, and none is of Mo, W, Ru, Rh or Ir, nor of an exchange between centres, a silylation, an addition to an oxo or a transfer of O.", "In 47 random cases with a rate, most of them small, a separate search from other random starts gave one over ten times higher in 1 (2%), by 300,000 times, and over ten times lower in 2.", "DFT refines only the potential's lowest saddle for a stage, unless that fails. "], "molecules": {"MoOCl4": {"spin": "singlet", "charges_e": ["Mo +0.82"], "dipole_D": 0.01, "symmetry_number": 4}, "N2H4": {"spin": "singlet", "reacting_bonds": ["H–N 1.02 Å, order 0.99"], "dipole_D": 2.04, "symmetry_number": 2}, "Mo(NH2NH)(OH)Cl4": {"spin": "singlet", "reacting_bonds": ["Mo–N 2.05 Å, order 0.94; summed over that group's 2 donor atoms, 1.53", "H–O 0.97 Å, order 0.91"], "charges_e": ["Mo +0.73"], "dipole_D": 4.06, "symmetry_number": 1}}, "the_parted_bond_in_the_product": "H–N 4.14 Å, order 0.00", "reaction_enthalpy_at_298_K_kJ_mol": {"ωB97M-V": -22.8, "PW6B95-D3(BJ)": -27.0, "PBE0-D3(BJ)": -25.7, "r²SCAN-D4": -32.8, "CCSD(T)": -20.4, "range": "12.4 kJ/mol, 48% of their mean size", "signs": "agree"}, "of_which_zero_point_kJ_mol": 7.9, "reaction_entropy_at_298_K_J_mol_K": -174.3, "ωB97M-V_reaction_free_energy_at_1_bar_kJ_mol": {"100 °C": 42.2, "200 °C": 59.4, "300 °C": 76.3, "400 °C": 92.9}, "paths": [{"whole_spin": "singlet", "tries": 224, "path": "The lowest found. A lower one may exist.", "stages": [{"saddle_between": "the reactants' complex and the product, by descents in DFT", "imaginary_mode_cm-1": "1665i", "enthalpy_over_the_free_reactants_at_298_K_kJ_mol": {"ωB97M-V": 41.2, "PW6B95-D3(BJ)": 37.9, "PBE0-D3(BJ)": 33.3, "r²SCAN-D4": 25.4, "CCSD(T)": 35.9, "range": "15.8 kJ/mol, 45% of their mean size", "signs": "agree"}, "of_which_zero_point_kJ_mol": -1.7, "entropy_at_298_K_J_mol_K": -185.0, "parting": ["H–N 1.32 Å, order 0.37"], "forming": ["Mo–N 2.15 Å, order 0.70; summed over that group's 2 donor atoms, 1.34", "H–O 1.19 Å, order 0.52"], "charge_on_the_first_reactants_atoms_e": -0.42, "structure_Å": "Mo 0.00 0.00 0.00; Cl 0.64 2.18 0.69; Cl 2.08 -0.63 0.91; Cl -0.10 -2.02 -1.17; Cl 0.51 0.83 -2.04; O -1.71 0.34 0.19; N -0.54 -0.06 2.08; H 0.20 0.18 2.73; H -1.54 0.42 1.37; N -0.50 -1.35 1.61; H 0.28 -1.93 1.89; H -1.40 -1.82 1.54"}], "lowest_complexes_found": [{"what": "the reactants' complex", "enthalpy_over_the_free_reactants_at_298_K_kJ_mol": {"ωB97M-V": -92.3, "PW6B95-D3(BJ)": -87.9, "PBE0-D3(BJ)": -89.2, "r²SCAN-D4": -90.1, "range": "4.4 kJ/mol, 5% of their mean size", "signs": "agree"}, "entropy_at_298_K_J_mol_K": -152.6, "parting": ["H–N 1.02 Å, order 0.95"], "forming": ["Mo–N 2.42 Å, order 0.40; summed over that group's 2 donor atoms, 0.42", "H–O 4.48 Å, order 0.00"], "charge_on_the_first_reactants_atoms_e": -0.14}]}], "rates": {"°C": [100, 200, 300, 400], "log10_rate_constant_cm3_per_molecule_and_s": {"ωB97M-V": [-20.9, -19.9, -19.1, -18.5], "PW6B95-D3(BJ)": [-20.5, -19.5, -18.8, -18.2], "PBE0-D3(BJ)": [-19.9, -19.0, -18.4, -17.8], "r²SCAN-D4": [-18.8, -18.2, -17.6, -17.2], "CCSD(T)": [-20.2, -19.3, -18.6, -18.0], "range": [2.1, 1.7, 1.5, 1.3]}, "ωB97M-V_log10_chance_per_collision": [-11.5, -10.5, -9.8, -9.2], "ωB97M-V_limited_at_300_°C_by": "a saddle", "ωB97M-V_tunnelling_factor_at_the_highest_saddle": [7.9, 3.3, 2.2, 1.8]}, "doubts": ["A single product has to lose its energy in collisions, so at a reactor's low pressure the rate can be far lower, or the product may fall apart in another way."], "run_times": ["search over shapes, conformers and spins, with the learned potential OrbMol-v2, 3 runs (6 to 12 atoms): 16 to 51 s each on 4 vCPUs (AMD EPYC).", "ωB97X-D3(BJ) relaxations and vibrations, and single points in four functionals, in PySCF (6 atoms): 326 s on 8 vCPUs (AMD EPYC).", "ωB97X-D3(BJ) relaxations and vibrations, and single points in four functionals, in PySCF (6 atoms): 35 s on 4 vCPUs (AMD EPYC).", "ωB97X-D3(BJ) relaxations and vibrations, and single points in four functionals, in PySCF (12 atoms): 1,145 s on 16 vCPUs (Intel Xeon).", "search for a reaction's path, with the learned potential OrbMol-v2, 2 runs (12 atoms): 272 to 554 s each on 16 vCPUs (AMD EPYC).", "ωB97X-D3(BJ) saddle search and vibrations, and single points in four functionals, in PySCF (12 atoms): 2,052 s on 16 vCPUs (AMD EPYC).", "ωB97X-D3(BJ) relaxation of a complex, its vibrations, and single points in four functionals, in PySCF (12 atoms): 902 s on 16 vCPUs (Intel Xeon).", "CCSD(T) in a triple-zeta basis, and MP2 in that and a quadruple-zeta one, in PySCF, 2 runs (12 atoms): 2,744 to 3,646 s each on 32 vCPUs (AMD EPYC).", "CCSD(T) in a triple-zeta basis, and MP2 in that and a quadruple-zeta one, in PySCF (6 atoms): 504 s on 8 vCPUs (AMD EPYC).", "CCSD(T) in a triple-zeta basis, and MP2 in that and a quadruple-zeta one, in PySCF (6 atoms): 22 s on 4 vCPUs (AMD EPYC)."]}